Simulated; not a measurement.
{"material": "P-3m1 BaMg₂P₂(0001) on P6₃/mmc BaAgSb(0001)", "family": "junctions of semiconductors and insulators", "design": {"substrate": "BaAgSb", "film": "BaMg2P2", "fit": 1}, "method": "One abrupt interface between two stoichiometric slabs in vacuum, at 0 K, with the film strained to the substrate. Indices are on the axes of each space group's standard setting. Each crystal was relaxed beforehand in r²SCAN+rVV10 in VASP. The learned potential PET-MAD ranked its faces and endings, and with D3 chose the arrangement, and but for magnetic metals and some other magnets set the film's thinning and inner displacements and each slab's far face, which DFT holds as they are. r²SCAN+rVV10 in our DFT code (PAW, 480 eV, dipole correction) relaxed up to 6 Å on each side of the interface, and the same atoms of each slab alone, for up to three pairs of endings. The values are those of the pair with the highest work of separation less the cost of its two cuts, which is the potential's less what the bare slabs gain in DFT. Band edges are those of the unstrained bulk crystals in HSE06, plus any spin–orbit shift from r²SCAN in VASP, lined up by the atoms' potentials in each slab's middle, and followed to the interface along any field there.", "check_against_measurements": {"summary": "The valence offsets were compared with published measurements on 103 pairs, whatever face was measured, and the conduction offsets on 40, many of them derived from measured gaps. They were 0.91 and 0.93 eV off (root mean square). Half of the valence offsets were within 0.38 eV, but 19 missed by over 1 eV, and the worst by 3.9 eV. Sorted afterwards, those with a face that is said to be made neutral by a partly filled plane, or with a warning of a field, did no better than predicting no change, and those with a gap of over 6 eV were about 1.2 eV off. The work and the dipole are unchecked. About a fifth of the library was added after this comparison: most of its magnets, ordered alloys and semimetals, every crystal of over 24 atoms, and those with Pr, Nd or a noble gas.", "properties": {"valence offset": {"bar": "missed, with a mean error in a change of 0.92 eV, against a bar of 0.35 and 1.76 for predicting no change", "least_change_taken_as_resolved": "0.95 eV"}, "conduction offset": {"bar": "missed, with a mean error in a change of 0.70 eV, against a bar of 0.35 and 1.42 for predicting no change", "least_change_taken_as_resolved": "0.95 eV"}}}, "warnings": ["Nothing tests how far the two crystals would react in time, or whether this interface could be grown. Other faces, endings or oxygen contents can give very different values."], "caution": "Some of these results are doubtful; see the notes after them.", "substrate": {"formula": "BaAgSb", "space_group": "P6_3/mmc", "lattice_lengths_A": [4.844, 4.844, 9.208], "face": "(0001)", "cells_in_the_ending": 2, "outer_planes_before_relaxing": "Ba, Ag₂Sb₂ at 2.3 Å", "on_the_relaxed_bare_face": "each element's outermost atom lies at a depth of 0.0 Å for Ba, 1.7 Å for Sb and 1.8 Å for Ag", "hse06_gap_eV": 0.35, "r2scan_rvv10_gap_without_spin_orbit_coupling_eV": 0.26, "spin_orbit_coupling_included": true, "bare_ionisation_energy_eV": 1.09, "bare_electron_affinity_eV": 0.74}, "film": {"formula": "BaMg2P2", "space_group": "P-3m1", "lattice_lengths_A": [4.35, 4.35, 7.578], "face": "(0001)", "cells_in_the_ending": 1, "outer_planes_before_relaxing": "Mg, P at 0.8 Å, Ba at 2.9 Å", "on_the_relaxed_bare_face": "each element's outermost atom lies at a depth of 0.0 Å for Mg, 0.6 Å for P and 2.8 Å for Ba", "note": "The lattice lengths are the unstrained crystal's, and the bare levels the strained film's.", "hse06_gap_eV": 1.76, "r2scan_rvv10_gap_without_spin_orbit_coupling_eV": 1.44, "spin_orbit_coupling_included": true, "bare_ionisation_energy_eV": 4.04, "bare_electron_affinity_eV": 2.29}, "fit": "8 cells of BaMg₂P₂(0001) on 6 of BaAgSb(0001), with [11-20] along [01-10], in 121.9 Å² and 210 atoms; the film is strained by −3.6% and −3.6% in the plane and +2.0% along its normal", "values": {"valence_offset_eV": -1.74, "conduction_offset_eV": -0.34, "work_of_separation_J_per_m2": 0.43, "shortest_distance_across_A": 2.91, "interface_dipole_eV": 1.2, "alignment": "staggered (type II), with the lower conduction edge in BaMg₂P₂ and the higher valence edge in BaAgSb"}, "standard_errors": {"valence_offset_eV": 0.2, "conduction_offset_eV": 0.2, "interface_dipole_eV": 0.2}, "definitions": {"valence_offset_eV": "The film's valence edge less the substrate's.", "conduction_offset_eV": "The film's conduction edge less the substrate's.", "work_of_separation_J_per_m2": "The energy to part the interface into two relaxed slabs, with the film still strained.", "shortest_distance_across_A": "The shortest distance between an atom of the substrate and one of the film.", "interface_dipole_eV": "How far joining raises the film's levels against the substrate's, from where a common vacuum level puts them.", "standard_errors": "Rough allowances for tied endings, a field in a slab, charge in r²SCAN's bands or a semimetal's gap on the k-mesh. They aren't statistical, and leave out the method's own error."}, "search": ["the learned potential PET-MAD, with D3's dispersion, relaxed 32 placings, and has a work of separation of 0.48 J/m² for this one", "BaAgSb(0001) is made neutral by a partly filled outer plane, and ends, before relaxing and in 2 cells of its face, in Ba, Ag₂Sb₂ at 2.3 Å", "BaMg₂P₂ ends, before relaxing and in one cell of its face, in Mg, P at 0.8 Å, Ba at 2.9 Å"], "other_endings": [], "bonding": "shortest distance across 2.91 Å (Mg–Ba, the film's atom first); contacts within 1.17 times their covalent radii and 0.7 Å of both atoms' shortest: Mg–Ba 5.7 per nm² at 2.91–3.72 Å, P–Ba 4.1 per nm² at 3.13–3.60 Å, Mg–Sb 0.8 per nm² at 3.26 Å", "structure": {"cell_A": [[-7.266, -4.195, 0.0], [7.266, -12.585, 0.0], [0.0, 0.0, 60.48]], "symbols": "Ba Ag Sb Ag Sb Ba Ba Ag Sb Ag Sb Ba Ba Ag Sb Ag Sb Ba Ba Ag Sb Ag Sb Ba Ba Ag Sb Ag Sb Ba Ba Ag Sb Ag Sb Ba Ba Ag Sb Ag Sb Ba Ba Ag Sb Ag Sb Ba Ba Ag Sb Ag Sb Ba Ba Ag Sb Ag Sb Ba Ba Ag Sb Ag Sb Ba Ba Ag Sb Ag Sb Ba Ba Ag Sb Ag Sb Ba Ba Ag Sb Ag Sb Ba Ba Ag Sb Ag Sb Ba Mg P Ba P Mg Mg P Ba P Mg Mg P Ba P Mg Mg P Ba P Mg Mg P Ba P Mg Mg P Ba P Mg Mg P Ba P Mg Mg P Ba P Mg Mg P Ba P Mg Mg P Ba P Mg Mg P Ba P Mg Mg P Ba P Mg Mg P Ba P Mg Mg P Ba P Mg Mg P Ba P Mg Mg P Ba P Mg Mg P Ba P Mg Mg P Ba P Mg Mg P Ba P Mg Mg P Ba P Mg Mg P Ba P Mg Mg P Ba P Mg Mg P Ba P Mg Mg P Ba P Mg", "substrate_atoms": 90, "positions_from_the_learned_potential_A": [[4.73, -8.46, 7.51], [2.38, -7.02, 9.58], [0.01, -5.59, 9.54], [0.06, -11.15, 9.34], [-2.42, -9.79, 9.3], [-2.4, -12.57, 11.76], [-0.03, -8.4, 11.7], [-0.0, -5.59, 14.04], [2.42, -6.99, 14.04], [-2.42, -9.79, 14.04], [-0.0, -11.19, 14.04], [4.84, -8.39, 16.35], [-0.0, -8.39, 16.35], [2.42, -6.99, 18.65], [-0.0, -5.59, 18.65], [-0.0, -11.19, 18.65], [-2.42, -9.79, 18.65], [4.84, -8.39, 20.95], [-0.0, -8.39, 20.95], [-0.0, -5.59, 23.25], [2.42, -6.99, 23.25], [-2.42, -9.79, 23.25], [-0.0, -11.19, 23.25], [4.84, -8.4, 25.66], [0.04, -8.44, 25.54], [2.48, -6.94, 27.9], [0.03, -5.59, 27.49], [-0.05, -11.17, 27.84], [-2.42, -9.85, 28.27], [-0.06, -8.05, 29.81], [2.3, -4.26, 7.51], [-0.05, -2.82, 9.58], [4.85, -13.98, 9.54], [-2.36, -6.95, 9.34], [-4.84, -5.59, 9.3], [-4.82, -8.38, 11.76], [-2.45, -4.21, 11.7], [-2.42, -1.4, 14.04], [-0.0, -2.8, 14.04], [-4.84, -5.59, 14.04], [-2.42, -6.99, 14.04], [2.42, -4.2, 16.35], [-2.42, -4.2, 16.35], [-0.0, -2.8, 18.65], [-2.42, -1.4, 18.65], [-2.42, -6.99, 18.65], [-4.84, -5.59, 18.65], [2.42, -4.2, 20.95], [-2.42, -4.2, 20.95], [-2.42, -1.4, 23.25], [-0.0, -2.8, 23.25], [-4.84, -5.59, 23.25], [-2.42, -6.99, 23.25], [-4.83, -8.4, 25.56], [-2.43, -4.15, 25.51], [0.09, -2.8, 27.92], [-2.34, -1.41, 28.24], [-2.48, -7.14, 27.61], [-4.85, -5.61, 27.67], [-2.38, -4.48, 29.54], [7.15, -12.65, 7.51], [4.8, -11.21, 9.58], [2.43, -9.78, 9.54], [2.49, -15.34, 9.34], [0.0, -13.98, 9.3], [0.02, -16.77, 11.76], [2.39, -12.6, 11.7], [2.42, -9.79, 14.04], [4.84, -11.19, 14.04], [-0.0, -13.98, 14.04], [2.42, -15.38, 14.04], [0.0, 0.0, 16.35], [2.42, -12.59, 16.35], [4.84, -11.19, 18.65], [2.42, -9.79, 18.65], [2.42, -15.38, 18.65], [-0.0, -13.98, 18.65], [0.0, 0.0, 20.95], [2.42, -12.59, 20.95], [2.42, -9.79, 23.25], [4.84, -11.19, 23.25], [-0.0, -13.98, 23.25], [2.42, -15.38, 23.25], [7.22, -12.6, 25.65], [2.44, -12.58, 25.61], [4.88, -11.15, 28.08], [2.42, -9.75, 27.84], [-4.89, -2.83, 27.91], [-0.02, -13.99, 27.82], [2.29, -12.56, 29.8], [0.92, -10.05, 52.97], [2.13, -7.95, 52.34], [3.35, -10.04, 50.13], [0.93, -10.05, 48.0], [2.14, -7.95, 47.21], [0.93, -10.05, 45.35], [2.14, -7.95, 44.57], [3.35, -10.04, 42.42], [0.93, -10.05, 40.27], [2.14, -7.95, 39.49], [0.93, -10.05, 37.62], [2.14, -7.95, 36.84], [3.41, -9.99, 34.84], [0.75, -10.02, 32.31], [2.35, -8.1, 31.91], [0.92, -5.85, 52.97], [2.13, -3.76, 52.34], [3.35, -5.85, 50.13], [0.93, -5.85, 48.0], [2.14, -3.75, 47.21], [0.93, -5.85, 45.35], [2.14, -3.75, 44.57], [3.35, -5.85, 42.42], [0.93, -5.85, 40.27], [2.14, -3.75, 39.49], [0.93, -5.85, 37.62], [2.14, -3.75, 36.84], [3.35, -5.81, 34.67], [1.01, -5.92, 32.31], [2.11, -3.7, 31.6], [4.55, -7.95, 52.97], [-1.5, -10.05, 52.34], [-0.28, -12.14, 50.13], [4.56, -7.95, 48.0], [-1.5, -10.05, 47.21], [4.56, -7.95, 45.35], [-1.49, -10.04, 44.57], [-0.28, -12.14, 42.42], [4.56, -7.95, 40.27], [-1.5, -10.05, 39.49], [4.56, -7.95, 37.62], [-1.49, -10.04, 36.84], [-0.36, -12.14, 34.8], [4.63, -8.04, 32.66], [-1.84, -10.24, 31.45], [-2.71, -7.95, 52.97], [-1.5, -5.85, 52.34], [-0.28, -7.95, 50.13], [-2.71, -7.95, 48.0], [-1.5, -5.85, 47.21], [-2.71, -7.95, 45.35], [-1.49, -5.85, 44.57], [-0.28, -7.95, 42.42], [-2.71, -7.95, 40.27], [-1.5, -5.85, 39.49], [-2.71, -7.95, 37.62], [-1.49, -5.85, 36.84], [-0.27, -8.03, 34.69], [-2.71, -7.96, 32.34], [-1.46, -5.85, 32.31], [-2.71, -3.76, 52.97], [-1.5, -1.66, 52.34], [-0.28, -3.75, 50.13], [-2.71, -3.75, 48.0], [-1.5, -1.66, 47.21], [-2.71, -3.75, 45.35], [-1.49, -1.65, 44.57], [-0.28, -3.75, 42.42], [-2.71, -3.75, 40.27], [-1.5, -1.66, 39.49], [-2.71, -3.75, 37.62], [-1.49, -1.65, 36.84], [-0.26, -3.71, 34.72], [-2.73, -3.71, 32.53], [-1.55, -1.52, 31.55], [4.55, -12.15, 52.97], [5.77, -10.05, 52.34], [6.98, -12.14, 50.13], [4.56, -12.14, 48.0], [5.77, -10.05, 47.21], [4.56, -12.14, 45.35], [5.77, -10.04, 44.57], [6.98, -12.14, 42.42], [4.56, -12.14, 40.27], [5.77, -10.05, 39.49], [4.56, -12.14, 37.62], [5.77, -10.04, 36.84], [6.96, -12.15, 34.68], [4.53, -12.08, 32.51], [-1.45, -14.24, 31.67], [0.92, -1.66, 52.97], [-5.13, -3.76, 52.34], [-3.92, -5.85, 50.13], [0.93, -1.66, 48.0], [-5.13, -3.75, 47.21], [0.93, -1.66, 45.35], [-5.13, -3.75, 44.57], [-3.92, -5.85, 42.42], [0.93, -1.66, 40.27], [-5.13, -3.75, 39.49], [0.93, -1.66, 37.62], [-5.13, -3.75, 36.84], [-3.99, -5.87, 34.71], [0.85, -1.67, 32.44], [-5.23, -3.77, 31.81], [0.92, -14.24, 52.97], [2.13, -12.15, 52.34], [3.35, -14.24, 50.13], [0.93, -14.24, 48.0], [2.14, -12.14, 47.21], [0.93, -14.24, 45.35], [2.14, -12.14, 44.57], [3.35, -14.24, 42.42], [0.93, -14.24, 40.27], [2.14, -12.14, 39.49], [0.93, -14.24, 37.62], [2.14, -12.14, 36.84], [3.4, -14.29, 34.77], [0.95, -14.21, 32.55], [2.08, -12.02, 32.66]], "relaxed_positions_A": [[4.73, -8.46, 7.51], [2.38, -7.02, 9.58], [0.01, -5.59, 9.54], [0.06, -11.15, 9.34], [-2.42, -9.79, 9.3], [-2.4, -12.57, 11.76], [-0.03, -8.4, 11.7], [0.0, -5.59, 14.04], [2.42, -6.99, 14.04], [-2.42, -9.79, 14.04], [0.0, -11.19, 14.04], [4.84, -8.39, 16.35], [0.0, -8.39, 16.35], [2.42, -6.99, 18.65], [0.0, -5.59, 18.65], [0.0, -11.19, 18.65], [-2.42, -9.79, 18.65], [4.84, -8.39, 20.95], [0.0, -8.39, 20.95], [0.0, -5.59, 23.25], [2.42, -6.99, 23.25], [-2.42, -9.79, 23.25], [0.0, -11.19, 23.25], [4.84, -8.38, 25.64], [0.02, -8.44, 25.52], [2.47, -6.94, 27.88], [0.04, -5.59, 27.49], [-0.04, -11.18, 27.84], [-2.43, -9.86, 28.27], [-0.03, -8.09, 29.75], [2.3, -4.26, 7.51], [-0.05, -2.82, 9.58], [4.85, -13.98, 9.54], [-2.36, -6.95, 9.34], [-4.84, -5.59, 9.3], [-4.82, -8.38, 11.76], [-2.45, -4.21, 11.7], [-2.42, -1.4, 14.04], [0.0, -2.8, 14.04], [-4.84, -5.59, 14.04], [-2.42, -6.99, 14.04], [2.42, -4.2, 16.35], [-2.42, -4.2, 16.35], [0.0, -2.8, 18.65], [-2.42, -1.4, 18.65], [-2.42, -6.99, 18.65], [-4.84, -5.59, 18.65], [2.42, -4.2, 20.95], [-2.42, -4.2, 20.95], [-2.42, -1.4, 23.25], [0.0, -2.8, 23.25], [-4.84, -5.59, 23.25], [-2.42, -6.99, 23.25], [-4.81, -8.4, 25.54], [-2.44, -4.16, 25.48], [0.08, -2.82, 27.85], [-2.3, -1.39, 28.19], [-2.48, -7.13, 27.64], [-4.87, -5.62, 27.71], [-2.38, -4.43, 29.49], [7.15, -12.65, 7.51], [4.8, -11.21, 9.58], [2.43, -9.78, 9.54], [2.49, -15.34, 9.34], [0.0, -13.98, 9.3], [0.02, -16.77, 11.76], [2.39, -12.6, 11.7], [2.42, -9.79, 14.04], [4.84, -11.19, 14.04], [0.0, -13.98, 14.04], [2.42, -15.38, 14.04], [0.0, 0.0, 16.35], [2.42, -12.59, 16.35], [4.84, -11.19, 18.65], [2.42, -9.79, 18.65], [2.42, -15.38, 18.65], [0.0, -13.98, 18.65], [0.0, 0.0, 20.95], [2.42, -12.59, 20.95], [2.42, -9.79, 23.25], [4.84, -11.19, 23.25], [0.0, -13.98, 23.25], [2.42, -15.38, 23.25], [7.23, -12.58, 25.62], [2.43, -12.58, 25.58], [4.85, -11.15, 28.01], [2.43, -9.75, 27.87], [-4.89, -2.83, 27.85], [-0.06, -14.0, 27.86], [2.32, -12.62, 29.73], [0.91, -10.04, 52.98], [2.13, -7.94, 52.36], [3.34, -10.03, 50.14], [0.92, -10.03, 48.01], [2.13, -7.94, 47.23], [0.92, -10.03, 45.36], [2.13, -7.94, 44.58], [3.34, -10.03, 42.43], [0.92, -10.03, 40.28], [2.13, -7.94, 39.5], [0.92, -10.03, 37.64], [2.13, -7.94, 36.85], [3.4, -9.99, 34.82], [0.74, -9.99, 32.38], [2.34, -8.07, 31.92], [0.91, -5.84, 52.98], [2.13, -3.74, 52.36], [3.34, -5.84, 50.14], [0.92, -5.84, 48.01], [2.13, -3.74, 47.23], [0.92, -5.84, 45.36], [2.13, -3.74, 44.58], [3.34, -5.84, 42.43], [0.92, -5.84, 40.28], [2.13, -3.74, 39.5], [0.92, -5.84, 37.64], [2.13, -3.74, 36.85], [3.35, -5.8, 34.64], [0.99, -5.9, 32.36], [2.11, -3.68, 31.6], [4.55, -7.94, 52.98], [-1.51, -10.04, 52.36], [-0.29, -12.13, 50.14], [4.55, -7.94, 48.01], [-1.5, -10.03, 47.23], [4.55, -7.94, 45.36], [-1.5, -10.03, 44.58], [-0.29, -12.13, 42.43], [4.55, -7.94, 40.28], [-1.5, -10.03, 39.5], [4.55, -7.94, 37.64], [-1.5, -10.03, 36.85], [-0.35, -12.13, 34.77], [4.62, -8.02, 32.68], [-1.85, -10.23, 31.46], [-2.72, -7.94, 52.98], [-1.51, -5.84, 52.36], [-0.29, -7.93, 50.14], [-2.71, -7.94, 48.01], [-1.5, -5.84, 47.23], [-2.71, -7.94, 45.36], [-1.5, -5.84, 44.58], [-0.29, -7.94, 42.43], [-2.71, -7.94, 40.28], [-1.5, -5.84, 39.5], [-2.71, -7.94, 37.64], [-1.5, -5.84, 36.85], [-0.28, -8.01, 34.69], [-2.72, -7.95, 32.38], [-1.47, -5.86, 32.24], [-2.72, -3.74, 52.98], [-1.51, -1.65, 52.36], [-0.29, -3.74, 50.14], [-2.71, -3.74, 48.01], [-1.5, -1.64, 47.23], [-2.71, -3.74, 45.36], [-1.5, -1.64, 44.58], [-0.29, -3.74, 42.43], [-2.71, -3.74, 40.28], [-1.5, -1.64, 39.5], [-2.71, -3.74, 37.64], [-1.5, -1.64, 36.85], [-0.26, -3.7, 34.69], [-2.73, -3.7, 32.51], [-1.54, -1.5, 31.52], [4.55, -12.13, 52.98], [5.76, -10.04, 52.36], [6.98, -12.13, 50.14], [4.55, -12.13, 48.01], [5.76, -10.03, 47.23], [4.55, -12.13, 45.36], [5.77, -10.03, 44.58], [6.98, -12.13, 42.43], [4.55, -12.13, 40.28], [5.76, -10.03, 39.5], [4.55, -12.13, 37.64], [5.77, -10.03, 36.85], [6.96, -12.13, 34.64], [4.53, -12.07, 32.52], [-1.46, -14.21, 31.6], [0.91, -1.65, 52.98], [-5.14, -3.74, 52.36], [-3.92, -5.84, 50.14], [0.92, -1.64, 48.01], [-5.14, -3.74, 47.23], [0.92, -1.64, 45.36], [-5.13, -3.74, 44.58], [-3.92, -5.84, 42.43], [0.92, -1.64, 40.28], [-5.14, -3.74, 39.5], [0.92, -1.64, 37.64], [-5.13, -3.74, 36.85], [-3.99, -5.85, 34.69], [0.84, -1.65, 32.48], [-5.23, -3.77, 31.8], [0.91, -14.23, 52.98], [2.13, -12.13, 52.36], [3.34, -14.23, 50.14], [0.92, -14.23, 48.01], [2.13, -12.13, 47.23], [0.92, -14.23, 45.36], [2.13, -12.13, 44.58], [3.34, -14.23, 42.43], [0.92, -14.23, 40.28], [2.13, -12.13, 39.5], [0.92, -14.23, 37.64], [2.13, -12.13, 36.85], [3.4, -14.28, 34.72], [0.95, -14.2, 32.55], [2.08, -11.99, 32.56]], "largest_force_eV_per_A": 0.049}, "notes_on_the_results": {"warnings": ["BaAgSb's bare levels, and so the dipole, are those of its partly filled plane, and may be far from a real surface's. So may the line-up, where the crystals hardly bond.", "In r²SCAN's narrower gaps the two crystals' bands overlap, so charge that passes between them may make the offsets too small."]}, "run_times": ["structure search with the learned potential PET-MAD and D3 (210 atoms): 288 s on 16 vCPUs (AMD EPYC).", "r²SCAN+rVV10 potentials and edges of a bulk crystal in our DFT code, 2 runs (5 to 6 atoms): 4 to 6 s each on 16 vCPUs (AMD EPYC).", "HSE06 band edges of a bulk crystal in our DFT code, 2 runs (5 to 6 atoms): 8 to 11 s each on 16 vCPUs (AMD EPYC).", "r²SCAN+rVV10 relaxation of a slab in our DFT code, 3 runs (90 to 210 atoms): 124 to 1,111 s each on 16 vCPUs (AMD EPYC, Intel Xeon).", "r²SCAN+rVV10 single point of a slab in our DFT code, 3 runs (90 to 210 atoms): 112 to 538 s each on 16 vCPUs (AMD EPYC, Intel Xeon)."]}